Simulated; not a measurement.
{"formula": "SrAl4Sb2O12", "space_group": "I4/m", "property": "elastic stiffness", "method": {"name": "r²SCAN, from the stresses under strains of about 1% with the atoms relaxed, at 0 K", "program": "dft", "known_error": "In our tests of r²SCAN on semiconductors and insulators without moments, the bulk modulus was typically 6% from the measured one (167 crystals), and the shear modulus 4%, mostly too high (57)."}, "notes": ["The constants are the independent ones, in Voigt's notation, with x along a and y in the plane of a and b.", "The first three moduli are a polycrystal's, as Hill's means of Reuss's and Voigt's bounds, and they give the sound speeds and the Debye temperature. The hydrostatic bulk modulus is a single crystal's, in the limit of zero pressure. The minimum conductivity is Cahill's estimate of what vibrations alone would carry in the same solid fully disordered, at high temperature, and isn't the crystal's.", "An elastically stable crystal can still have unstable vibrations.", "The values leave out spin–orbit coupling.", "The remaining notes are on the crystal's structure and ground state.", "The gap in r²SCAN is typically 20 to 30% too narrow, by our tests."], "caution": "Some of these results are doubtful; see the notes after them.", "structure": {"cell": {"a": 9.792, "c": 8.779}, "sites": [["Sr", "4e", 0, 0, 0.224], ["Al", "16i", 0.1489, 0.3334, 0.1658], ["Sb", "8h", 0.1648, 0.6488, 0], ["O", "8h", 0.1489, 0.1981, 0], ["O", "8h", 0.1584, 0.4513, 0], ["O", "16i", 0.0395, 0.6679, 0.174], ["O", "16i", 0.1543, 0.1986, 0.3304]], "relaxed_in": "r²SCAN", "starting_structure": "a guess, made by putting other elements into another crystal's structure, and relaxing or resizing it with learned potentials"}, "values": {"bulk_modulus_GPa": 159, "shear_modulus_GPa": 55.1, "young_modulus_GPa": 148, "poisson_ratio": 0.34, "elastically_stable": true, "elastic_constants_GPa": {"C11": 201, "C12": 150, "C13": 88.4, "C33": 392, "C44": 98.0, "C66": 71.6, "C16": -35.3}, "density_g_per_cm3": 4.98, "hydrostatic_bulk_modulus_GPa": 156, "bulk_modulus_bounds_GPa": [156, 161], "shear_modulus_bounds_GPa": [25.6, 84.7], "universal_anisotropy_index": 12, "bulk_over_shear_modulus": 2.88, "young_moduli_along_x_y_z_GPa": [31.0, 31.0, 348], "linear_compressibilities_along_x_y_z_per_TPa": [2.49, 2.49, 1.43], "longitudinal_sound_speed_km_per_s": 6.83, "transverse_sound_speed_km_per_s": 3.33, "mean_sound_speed_km_per_s": 3.74, "debye_temperature_K": 499, "minimum_lattice_thermal_conductivity_W_per_m_K": 1.5}, "ground_state": {"method": "r²SCAN", "program": "dft", "energy_above_hull_meV_per_atom": 1, "magnetic_order": "none"}, "notes_on_the_results": {"notes": ["The crystal is so anisotropic that its polycrystal's shear modulus, and what follows from that, is only a rough guide."]}, "run_times": {"this_property": ["r²SCAN relaxation in a fixed cell for the elastic constants, 5 runs (38 atoms, 45 k-points): from 12 s (2 steps) to 38 s (5 steps) on 16 vCPUs (AMD EPYC), summing to 2.5 min."]}}